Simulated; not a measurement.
{"formula": "KSeF5", "space_group": "Pnma", "property": "effective masses", "method": {"name": "r²SCAN without spin–orbit coupling or phonons, as the bare bands' conductivity masses, averaged over each edge's carriers at 300 K", "program": "The DFT code and BoltzTraP2 26.3.1", "known_error": "We have no test on bands as narrow as its holes', whose masses depend strongly on the functional, and whose real carriers often hop as small polarons, while in our tests the electrons' masses of 12 semiconductors were 8% off HSE06's."}, "notes": ["A carrier's mass is the harmonic mean over directions.", "The distance to the next band is the least at one k-point, among the states within 0.1 eV of the edge.", "Coordinates of k are in the reciprocal axes of the conventional cell.", "The remaining notes are on the crystal's structure and ground state.", "The gap of a halide in r²SCAN is typically 25 to 35% too narrow, by our tests."], "caution": "The crystal's structure or ground state is in some doubt; see the notes after the results.", "structure": {"cell": {"a": 9.703, "b": 5.914, "c": 7.526}, "sites": [["K", "4c", 0.1611, 0.25, 0.1376], ["Se", "4c", 0.0847, 0.25, 0.6426], ["F", "4c", 0.2572, 0.25, 0.7053], ["F", "8d", 0.0689, 0.0279, 0.8172], ["F", "8d", 0.1449, 0.0305, 0.4807]], "relaxed_in": "r²SCAN", "starting_structure": "a guess, made by putting other elements into another crystal's structure, and relaxing or resizing it with learned potentials"}, "values": {"electron_mass_mₑ": 1.2, "electron_masses_by_direction_mₑ": {"along a": 0.85, "along b": 1.3, "along c": 1.7}, "electron_density_of_states_mass_mₑ": 1.2, "effective_density_of_conduction_states_at_300_K_per_cm3": 3.2e+19, "conduction_bottom_at": "Γ", "distance_to_the_next_conduction_band_eV": 0.61, "hole_mass_mₑ": 15, "hole_masses_by_direction_mₑ": {"along b": 11, "along c": 15, "along a": 27}, "hole_density_of_states_mass_mₑ": 20, "effective_density_of_valence_states_at_300_K_per_cm3": 2.2e+21, "valence_top_at": "near k = (0, 0.23, 0)", "distance_to_the_next_valence_band_eV": 0.0}, "ground_state": {"method": "r²SCAN", "program": "dft", "energy_above_hull_meV_per_atom": 0, "magnetic_order": "none"}, "notes_on_the_results": {"notes": ["The valence band comes within 0.02 eV of its top at Γ too.", "The remaining notes are on the crystal's structure and ground state.", "Learned potentials relaxed some other structures of this formula and put them higher, and DFT didn't calculate them, so one may still be lower."]}, "run_times": {"this_property": ["r²SCAN single point with band energies, 6 runs (28 atoms, 24 k-points): from 10 s (bands at 30 k-points) to 79 s (bands at 320 k-points) on 16 vCPUs, summing to 4.2 min.", "r²SCAN single point with band energies (28 atoms, 24 k-points, bands at 1 k-point): 27 s on 4 vCPUs (Intel Xeon).", "BoltzTraP2, band interpolation and Boltzmann transport (28 atoms, 6 bands, 518 irreducible k-points): 11 s on 4 vCPUs (AMD EPYC).", "Together these used 69 vCPU-minutes."]}}